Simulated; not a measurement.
{"material": "I-4 Ni₃P(110) on P2₁/c As₂Se₃(010)", "family": "metals on semiconductors and insulators", "design": {"substrate": "As2Se3", "film": "Ni3P", "fit": 1}, "method": "One abrupt interface between two stoichiometric slabs in vacuum, at 0 K, with the film strained to the substrate. Indices are on the axes of each space group's standard setting. Each crystal was relaxed beforehand in r²SCAN+rVV10 in VASP. The learned potential PET-MAD ranked its faces and endings, and with D3 chose the arrangement, and but for magnetic metals and some other magnets set the film's thinning and inner displacements and each slab's far face, which DFT holds as they are. r²SCAN+rVV10 in our DFT code (PAW, 480 eV, dipole correction) relaxed up to 6 Å on each side of the interface, and the same atoms of each slab alone, for up to three pairs of endings. The values are those of the pair with the highest work of separation less the cost of its two cuts, which is the potential's less what the bare slabs gain in DFT. Band edges are those of the unstrained bulk crystals in HSE06, plus any spin–orbit shift from r²SCAN in VASP, lined up by the atoms' potentials in each slab's middle, and followed to the interface along any field there.", "check_against_measurements": {"summary": "The barriers were compared with published measurements on 249 pairs, whatever face was measured and with a pair's two barriers related by its measured gap, and were 0.45 eV off for electrons and 0.53 for holes (root mean square), with the largest misses on wide gaps. Their differences between two substrates under one metal beat predicting none, though for electrons only narrowly without the gaps of over 5 eV, but those between two metals on one substrate didn't: they were 0.44 eV off against 0.38, though 70% of those measured at 0.2 eV or more had the right sign. The works were compared with those of 62 pairs, mostly from liquid drops on ceramics or glass and then raised by 28% (the median by which the solid metals' calculated surface energies exceed their liquids' measured surface tensions), and were 0.76 J/m² too high on average, most of all on nitrides, SiC and diamond, and their differences were worse than predicting none (1.04 against 0.54 J/m²). The dipole is unchecked. Where two metals' barriers were calculated to differ by 0.65 eV or more, the measured difference was typically a third of that, so a ranking of metals is the calculation's, and may not hold in real contacts. The 25 electron barriers that were calculated at 0.6 eV or less, with 1.5 eV or more for holes, were 0.5 eV too low on average. About a fifth of the library was added after this comparison: most of its magnets, ordered alloys and semimetals, every crystal of over 24 atoms, and those with Pr, Nd or a noble gas. Eleven electron barriers with those metals, seven of them Cr's, were then 0.77 eV off, or 0.43 without Cr on BN, which was 2.2 eV too low. Three more were stopped unfinished.", "properties": {"electron barrier": {"bar": "missed, with an error in a change of substrate of 0.63 eV, against a bar of 0.40 and 1.31 for predicting no change", "least_change_taken_as_resolved": "0.65 eV"}, "hole barrier": {"bar": "missed, with an error in a change of substrate of 0.80 eV, against a bar of 0.40 and 1.71 for predicting no change", "least_change_taken_as_resolved": "0.8 eV"}}, "failed": {"a barrier's change between two metals on one substrate": "an error of 0.44 eV, against a bar of 0.40 and 0.38 for predicting no change", "work of separation": "an error in a change of 1.04 J/m², against a bar of 0.45 and 0.54 for predicting no change"}}, "known_limit": "Against measurements of liquid metals on crystals with a gap, this method's works of separation did worse than predicting no change. They are those of ideal, clean faces, and can be many times the measured ones, above all on diamond, SiC and nitrides.", "warnings": ["Nothing tests how far the two crystals would react in time, or whether this interface could be grown. Other faces, endings or oxygen contents can give very different values."], "substrate": {"formula": "As2Se3", "space_group": "P2_1/c", "lattice_lengths_A": [4.306, 9.982, 12.828], "face": "(010)", "cells_in_the_ending": 1, "outer_planes_before_relaxing": "Se₂, As₂Se at 1.0 Å, As₂Se at 2.2 Å, Se₂ at 3.0 Å", "on_the_relaxed_bare_face": "each element's outermost atom lies at a depth of 0.0 Å for Se and 0.8 Å for As", "hse06_gap_eV": 1.96, "r2scan_rvv10_gap_without_spin_orbit_coupling_eV": 1.47, "spin_orbit_coupling_included": true, "bare_ionisation_energy_eV": 5.66, "bare_electron_affinity_eV": 3.7}, "film": {"formula": "Ni3P", "space_group": "I-4", "lattice_lengths_A": [8.844, 8.844, 4.317], "face": "(110)", "cells_in_the_ending": 1, "outer_planes_before_relaxing": "Ni₂, NiP at 0.4 Å, P at 1.0 Å, Ni at 1.3 Å", "on_the_relaxed_bare_face": "each element's outermost atom lies at a depth of 0.0 Å for Ni and 0.1 Å for P", "note": "The lattice lengths are the unstrained crystal's, and the bare levels the strained film's.", "bare_work_function_eV": 4.87}, "fit": "2 cells of Ni₃P(110) on 1 of As₂Se₃(010), with [001] along [100], in 52.2 Å² and 114 atoms; the film is strained by −0.2% and −3.1% in the plane and +1.9% along its normal", "values": {"electron_barrier_eV": 1.13, "hole_barrier_eV": 0.84, "work_of_separation_J_per_m2": 1.07, "shortest_distance_across_A": 2.31, "interface_dipole_eV": 0.05}, "standard_errors": {}, "definitions": {"electron_barrier_eV": "The substrate's conduction edge less the Fermi level.", "hole_barrier_eV": "The Fermi level less the substrate's valence edge.", "work_of_separation_J_per_m2": "The energy to part the interface into two relaxed slabs, with the film still strained.", "shortest_distance_across_A": "The shortest distance between an atom of the substrate and one of the film.", "interface_dipole_eV": "How far joining raises the film's levels against the substrate's, from where a common vacuum level puts them."}, "search": ["the learned potential PET-MAD, with D3's dispersion, relaxed 32 placings, and has a work of separation of 1.14 J/m² for this one", "As₂Se₃ ends, before relaxing and in one cell of its face, in Se₂, As₂Se at 1.0 Å, As₂Se at 2.2 Å, Se₂ at 3.0 Å", "Ni₃P ends, before relaxing and in one cell of its face, in Ni₂, NiP at 0.4 Å, P at 1.0 Å, Ni at 1.3 Å"], "other_endings": [], "bonding": "shortest distance across 2.31 Å (Ni–Se, the film's atom first); contacts within 1.17 times their covalent radii and 0.7 Å of both atoms' shortest: Ni–Se 9.6 per nm² at 2.31–2.54 Å, Ni–As 3.8 per nm² at 2.41–2.51 Å", "structure": {"cell_A": [[4.306, 0.0, 0.0], [-0.109, 12.122, 0.0], [0.0, 0.0, 50.4]], "symbols": "Se Se As As Se Se As As Se Se Se Se As As Se Se As As Se Se Se Se As As Se Se As As Se Se Se Se As As Se Se As As Se Se Se Se As As Se Se As As Se Se Ni Ni P Ni P Ni Ni Ni Ni Ni Ni P Ni P Ni Ni Ni Ni P Ni P Ni Ni Ni Ni Ni Ni P Ni P Ni Ni Ni Ni P Ni P Ni Ni Ni Ni Ni Ni P Ni P Ni Ni Ni Ni P Ni P Ni Ni Ni Ni Ni Ni P Ni P Ni Ni", "substrate_atoms": 50, "positions_from_the_learned_potential_A": [[2.31, 10.37, 7.23], [2.38, 4.96, 7.38], [3.85, 12.05, 8.08], [3.94, 3.3, 8.22], [0.33, 7.64, 8.28], [2.53, 1.57, 9.22], [1.75, 9.35, 9.31], [1.75, 6.02, 9.43], [0.17, 11.0, 10.13], [0.22, 4.33, 10.31], [4.12, 7.92, 12.21], [4.18, 1.18, 12.5], [2.62, 6.2, 13.06], [2.61, 2.86, 13.28], [1.81, 10.65, 13.32], [4.01, 4.59, 14.28], [0.4, 8.92, 14.33], [0.52, 0.13, 14.55], [1.97, 7.25, 15.11], [2.02, 1.86, 15.4], [2.17, 10.26, 17.2], [2.23, 4.88, 17.49], [3.68, 11.99, 18.05], [3.8, 3.2, 18.27], [0.18, 7.53, 18.31], [2.39, 1.47, 19.28], [1.59, 9.26, 19.32], [1.58, 5.93, 19.54], [0.02, 10.94, 20.1], [0.07, 4.2, 20.39], [4.12, 7.92, 22.19], [4.18, 1.18, 22.48], [2.62, 6.2, 23.04], [2.61, 2.86, 23.26], [1.81, 10.65, 23.31], [4.01, 4.59, 24.27], [0.4, 8.92, 24.31], [0.52, 0.13, 24.53], [1.97, 7.25, 25.09], [2.02, 1.86, 25.38], [2.05, 10.37, 27.23], [2.38, 4.88, 27.46], [3.6, 11.98, 27.84], [3.85, 3.12, 28.12], [0.23, 7.63, 29.45], [2.41, 1.56, 29.37], [1.85, 9.42, 29.96], [1.97, 5.82, 29.75], [0.23, 11.24, 30.01], [0.1, 4.29, 30.28], [0.41, 9.72, 43.17], [1.38, 12.05, 43.06], [2.58, 10.32, 43.0], [0.37, 2.12, 42.82], [2.56, 1.64, 42.42], [3.63, 11.94, 41.99], [3.62, 9.43, 41.04], [1.44, 10.63, 40.99], [1.5, 0.84, 40.6], [3.66, 2.02, 40.49], [3.64, 11.6, 39.61], [2.43, 9.76, 39.28], [0.26, 9.38, 38.68], [2.68, 1.12, 38.7], [1.42, 11.47, 38.34], [0.53, 1.69, 38.31], [2.6, 9.76, 36.97], [3.56, 12.09, 36.96], [0.44, 10.33, 36.57], [2.47, 2.06, 36.58], [0.34, 1.68, 35.97], [1.47, 11.98, 35.67], [1.44, 9.42, 34.79], [3.55, 10.62, 34.69], [3.62, 0.81, 34.25], [1.52, 2.0, 34.14], [1.47, 11.56, 33.31], [0.24, 9.74, 32.93], [2.32, 9.28, 32.3], [0.48, 1.08, 32.4], [3.53, 11.44, 32.07], [2.58, 1.67, 31.87], [2.62, 3.66, 43.17], [3.59, 5.99, 43.06], [0.49, 4.26, 43.0], [2.47, 8.19, 42.82], [0.36, 7.7, 42.42], [1.53, 5.88, 41.99], [1.53, 3.37, 41.04], [3.64, 4.57, 40.99], [3.6, 6.9, 40.6], [1.45, 8.08, 40.49], [1.55, 5.54, 39.61], [0.34, 3.7, 39.28], [2.47, 3.32, 38.68], [0.47, 7.18, 38.7], [3.62, 5.41, 38.34], [2.63, 7.75, 38.31], [0.5, 3.69, 36.97], [1.47, 6.03, 36.97], [2.65, 4.26, 36.57], [0.27, 8.12, 36.59], [2.45, 7.75, 35.99], [3.68, 5.92, 35.7], [3.67, 3.35, 34.78], [1.47, 4.54, 34.71], [1.39, 6.88, 34.31], [3.61, 8.08, 34.16], [3.64, 5.5, 33.35], [2.5, 3.65, 32.93], [0.32, 3.22, 32.3], [2.55, 7.14, 32.45], [1.42, 5.39, 32.19], [0.3, 7.75, 31.89]], "relaxed_positions_A": [[2.31, 10.37, 7.23], [2.38, 4.96, 7.38], [3.85, 12.05, 8.08], [3.94, 3.3, 8.22], [0.33, 7.64, 8.28], [2.53, 1.57, 9.22], [1.75, 9.35, 9.31], [1.75, 6.02, 9.43], [0.17, 11.0, 10.13], [0.22, 4.33, 10.31], [4.12, 7.92, 12.21], [4.18, 1.18, 12.5], [2.62, 6.2, 13.06], [2.61, 2.86, 13.28], [1.81, 10.65, 13.32], [4.01, 4.59, 14.28], [0.4, 8.92, 14.33], [0.52, 0.13, 14.55], [1.97, 7.25, 15.11], [2.02, 1.86, 15.4], [2.17, 10.26, 17.2], [2.23, 4.88, 17.49], [3.68, 11.99, 18.05], [3.8, 3.2, 18.27], [0.18, 7.53, 18.31], [2.39, 1.47, 19.28], [1.59, 9.26, 19.32], [1.58, 5.93, 19.54], [0.02, 10.94, 20.1], [0.07, 4.2, 20.39], [4.12, 7.92, 22.19], [4.18, 1.18, 22.48], [2.62, 6.2, 23.04], [2.61, 2.86, 23.26], [1.81, 10.65, 23.31], [4.01, 4.59, 24.27], [0.4, 8.92, 24.31], [0.52, 0.13, 24.53], [1.97, 7.25, 25.09], [2.02, 1.86, 25.38], [2.05, 10.34, 27.27], [2.39, 4.83, 27.43], [3.56, 11.99, 27.86], [3.87, 3.12, 28.09], [0.23, 7.65, 29.42], [2.42, 1.58, 29.37], [1.83, 9.44, 29.94], [1.95, 5.81, 29.73], [0.2, 11.26, 30.03], [0.12, 4.29, 30.28], [0.41, 9.72, 43.2], [1.38, 12.04, 43.09], [2.58, 10.31, 43.03], [0.37, 2.12, 42.85], [2.56, 1.63, 42.46], [3.63, 11.93, 42.02], [3.62, 9.42, 41.07], [1.43, 10.62, 41.02], [1.5, 0.83, 40.63], [3.66, 2.01, 40.52], [3.64, 11.59, 39.64], [2.43, 9.76, 39.32], [0.26, 9.37, 38.71], [2.68, 1.11, 38.74], [1.41, 11.46, 38.37], [0.53, 1.68, 38.35], [2.6, 9.75, 36.98], [3.56, 12.09, 36.99], [0.44, 10.33, 36.59], [2.48, 2.06, 36.6], [0.36, 1.67, 35.99], [1.47, 11.97, 35.67], [1.45, 9.41, 34.8], [3.56, 10.6, 34.69], [3.62, 0.8, 34.3], [1.52, 2.0, 34.16], [1.49, 11.54, 33.31], [0.26, 9.71, 32.93], [2.33, 9.28, 32.29], [0.47, 1.08, 32.44], [3.55, 11.44, 32.13], [2.57, 1.66, 31.91], [2.62, 3.65, 43.2], [3.59, 5.98, 43.09], [0.48, 4.25, 43.03], [2.47, 8.18, 42.85], [0.35, 7.69, 42.46], [1.53, 5.87, 42.02], [1.52, 3.36, 41.07], [3.64, 4.56, 41.02], [3.59, 6.89, 40.63], [1.45, 8.07, 40.52], [1.54, 5.53, 39.64], [0.33, 3.69, 39.32], [2.46, 3.31, 38.71], [0.47, 7.17, 38.74], [3.62, 5.4, 38.37], [2.63, 7.74, 38.35], [0.5, 3.69, 36.99], [1.47, 6.03, 36.98], [2.65, 4.26, 36.58], [0.27, 8.12, 36.6], [2.46, 7.73, 35.99], [3.69, 5.91, 35.68], [3.67, 3.35, 34.79], [1.46, 4.54, 34.69], [1.41, 6.87, 34.3], [3.63, 8.05, 34.16], [3.66, 5.5, 33.32], [2.5, 3.65, 32.92], [0.32, 3.22, 32.31], [2.54, 7.15, 32.43], [1.43, 5.4, 32.15], [0.28, 7.77, 31.86]], "largest_force_eV_per_A": 0.031}, "run_times": ["structure search with the learned potential PET-MAD and D3 (114 atoms): 371 s on 16 vCPUs (AMD EPYC).", "r²SCAN+rVV10 potentials and edges of a bulk crystal in our DFT code (20 atoms): 7 s on 16 vCPUs (AMD EPYC).", "HSE06 band edges of a bulk crystal in our DFT code (20 atoms): 35 s on 16 vCPUs (AMD EPYC).", "r²SCAN+rVV10 relaxation of a slab in our DFT code, 3 runs (50 to 114 atoms): 120 to 399 s each on 16 vCPUs (AMD EPYC, Intel Xeon).", "r²SCAN+rVV10 single point of a slab in our DFT code, 3 runs (50 to 114 atoms): 108 to 1,292 s each on 16 vCPUs (AMD EPYC, Intel Xeon)."]}